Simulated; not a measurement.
{"series": "Diffusion of Br along grain boundaries of Ru (hcp)", "what_changes": "the boundary", "about": "These values are gathered from the members' own records, and the series may have further members that aren't given here. A pair of members is compared in the methods that have both. The methods disagree on it if two put it in opposite orders, each by more than any stated margin, and it's otherwise too close to tell if one is within that margin. Signs are counted likewise. A percentage is null where the mean size is within the margin. Agreement between methods doesn't show that they're right.", "quantities": [{"quantity": "activation energy in the easiest direction, in eV", "methods_and_checks": ["r²SCAN forms and saddles in the DFT code, from a learned potential's search, with the other methods as single points on those structures, scaled to their own lattices. They're at 0 K, with one defect in a small periodic cell. Each activation energy counts from the lowest state in its own cell, so a boundary that binds the mover can have a higher one than the crystal and still carry more. H, B, C, N and O were made to travel only as interstitials. This sort missed its lab check, of activation energies in metals. Differences between guests in one metal were off by 0.41 eV, or 148% of their measured size. Differences between metals' self-diffusion were off by 0.50 eV, or 54% of their measured size. Most guests' measurements are of the triple product, which includes segregation, and were compared with the route's top over the guest in the perfect crystal. The median of three of our higher-energy boundaries stood for a polycrystal. Each was taken in its easiest direction, though a real polycrystal needs the harder ones too."], "members": [{"member": "(10-11)[1-210] symmetric tilt boundary", "r²SCAN": 3.24, "PBEsol": 3.55, "RPBE": 3.02}, {"member": "(11-22)[1-100] symmetric tilt boundary", "r²SCAN": 3.24, "PBEsol": 3.51, "RPBE": 3.03}, {"member": "(10-12)[1-210] symmetric tilt boundary", "r²SCAN": 2.78, "PBEsol": 3.01, "RPBE": 2.62}, {"member": "(11-21)[1-100] symmetric tilt boundary", "r²SCAN": 2.96, "PBEsol": 3.19, "RPBE": 2.77}, {"member": "Σ7 (21-30)[0001] symmetric tilt boundary", "r²SCAN": 2.51, "PBEsol": 2.5, "RPBE": 2.38}], "agreement": {"margin": 0.05, "all methods": {"on_each_member's_sign": {"agree": 5, "disagree": 0}, "on_each_pair's_order": {"agree": 9, "disagree": 0, "too_close_to_tell": 1}}, "PBEsol against r²SCAN": {"on_each_member's_sign": {"agree": 5, "disagree": 0}, "on_each_pair's_order": {"agree": 9, "disagree": 0, "too_close_to_tell": 1}, "mean_difference": 0.206, "mean_absolute_difference_as_percent_of_the_mean_size": 7.1, "mean_absolute_difference_in_changes_between_members_as_percent_of_their_mean_size": 35.4}, "RPBE against r²SCAN": {"on_each_member's_sign": {"agree": 5, "disagree": 0}, "on_each_pair's_order": {"agree": 9, "disagree": 0, "too_close_to_tell": 1}, "mean_difference": -0.182, "mean_absolute_difference_as_percent_of_the_mean_size": 6.2, "mean_absolute_difference_in_changes_between_members_as_percent_of_their_mean_size": 12.0}}}, {"quantity": "segregation energy of the lowest state, in eV (negative where it's bound)", "methods_and_checks": ["r²SCAN forms and saddles in the DFT code, from a learned potential's search, with the other methods as single points on those structures, scaled to their own lattices. They're at 0 K, with one defect in a small periodic cell. Each activation energy counts from the lowest state in its own cell, so a boundary that binds the mover can have a higher one than the crystal and still carry more. H, B, C, N and O were made to travel only as interstitials. This sort missed its lab check, of activation energies in metals. Differences between guests in one metal were off by 0.41 eV, or 148% of their measured size. Differences between metals' self-diffusion were off by 0.50 eV, or 54% of their measured size. Most guests' measurements are of the triple product, which includes segregation, and were compared with the route's top over the guest in the perfect crystal. The median of three of our higher-energy boundaries stood for a polycrystal. Each was taken in its easiest direction, though a real polycrystal needs the harder ones too."], "members": [{"member": "(10-11)[1-210] symmetric tilt boundary", "r²SCAN": -0.67, "PBEsol": -0.67, "RPBE": -0.57}, {"member": "(11-22)[1-100] symmetric tilt boundary", "r²SCAN": -0.84, "PBEsol": -0.81, "RPBE": -0.76}, {"member": "(10-12)[1-210] symmetric tilt boundary", "r²SCAN": -0.86, "PBEsol": -0.87, "RPBE": -0.73}, {"member": "(11-21)[1-100] symmetric tilt boundary", "r²SCAN": -1.14, "PBEsol": -1.11, "RPBE": -1.01}, {"member": "Σ7 (21-30)[0001] symmetric tilt boundary", "r²SCAN": -2.27, "PBEsol": -2.1, "RPBE": -2.05}], "agreement": {"margin": 0.05, "all methods": {"on_each_member's_sign": {"agree": 5, "disagree": 0}, "on_each_pair's_order": {"agree": 9, "disagree": 0, "too_close_to_tell": 1}}, "PBEsol against r²SCAN": {"on_each_member's_sign": {"agree": 5, "disagree": 0}, "on_each_pair's_order": {"agree": 9, "disagree": 0, "too_close_to_tell": 1}, "mean_difference": 0.044, "mean_absolute_difference_as_percent_of_the_mean_size": 4.2, "mean_absolute_difference_in_changes_between_members_as_percent_of_their_mean_size": 11.1}, "RPBE against r²SCAN": {"on_each_member's_sign": {"agree": 5, "disagree": 0}, "on_each_pair's_order": {"agree": 9, "disagree": 0, "too_close_to_tell": 1}, "mean_difference": 0.132, "mean_absolute_difference_as_percent_of_the_mean_size": 11.4, "mean_absolute_difference_in_changes_between_members_as_percent_of_their_mean_size": 8.9}}}, {"quantity": "activation energy in the easiest direction less the perfect crystal's, in eV", "methods_and_checks": ["r²SCAN forms and saddles in the DFT code, from a learned potential's search, with the other methods as single points on those structures, scaled to their own lattices. They're at 0 K, with one defect in a small periodic cell. Each activation energy counts from the lowest state in its own cell, so a boundary that binds the mover can have a higher one than the crystal and still carry more. H, B, C, N and O were made to travel only as interstitials. This sort missed its lab check, of activation energies in metals. Differences between guests in one metal were off by 0.41 eV, or 148% of their measured size. Differences between metals' self-diffusion were off by 0.50 eV, or 54% of their measured size. Most guests' measurements are of the triple product, which includes segregation, and were compared with the route's top over the guest in the perfect crystal. The median of three of our higher-energy boundaries stood for a polycrystal. Each was taken in its easiest direction, though a real polycrystal needs the harder ones too."], "members": [{"member": "(10-11)[1-210] symmetric tilt boundary", "r²SCAN": -0.89, "PBEsol": -0.95, "RPBE": -0.89}, {"member": "(11-22)[1-100] symmetric tilt boundary", "r²SCAN": -0.89, "PBEsol": -0.99, "RPBE": -0.88}, {"member": "(10-12)[1-210] symmetric tilt boundary", "r²SCAN": -1.35, "PBEsol": -1.49, "RPBE": -1.29}, {"member": "(11-21)[1-100] symmetric tilt boundary", "r²SCAN": -1.17, "PBEsol": -1.31, "RPBE": -1.14}, {"member": "Σ7 (21-30)[0001] symmetric tilt boundary", "r²SCAN": -1.62, "PBEsol": -2.0, "RPBE": -1.53}], "agreement": {"margin": 0.05, "all methods": {"on_each_member's_sign": {"agree": 5, "disagree": 0}, "on_each_pair's_order": {"agree": 9, "disagree": 0, "too_close_to_tell": 1}}, "PBEsol against r²SCAN": {"on_each_member's_sign": {"agree": 5, "disagree": 0}, "on_each_pair's_order": {"agree": 9, "disagree": 0, "too_close_to_tell": 1}, "mean_difference": -0.164, "mean_absolute_difference_as_percent_of_the_mean_size": 13.9, "mean_absolute_difference_in_changes_between_members_as_percent_of_their_mean_size": 35.4}, "RPBE against r²SCAN": {"on_each_member's_sign": {"agree": 5, "disagree": 0}, "on_each_pair's_order": {"agree": 9, "disagree": 0, "too_close_to_tell": 1}, "mean_difference": 0.038, "mean_absolute_difference_as_percent_of_the_mean_size": 3.2, "mean_absolute_difference_in_changes_between_members_as_percent_of_their_mean_size": 12.0}}}, {"quantity": "activation energy of that mover's dilute flux in the easiest direction less the perfect crystal's, in eV (with the segregation energy counted)", "methods_and_checks": ["r²SCAN forms and saddles in the DFT code, from a learned potential's search, with the other methods as single points on those structures, scaled to their own lattices. They're at 0 K, with one defect in a small periodic cell. Each activation energy counts from the lowest state in its own cell, so a boundary that binds the mover can have a higher one than the crystal and still carry more. H, B, C, N and O were made to travel only as interstitials. This sort missed its lab check, of activation energies in metals. Differences between guests in one metal were off by 0.41 eV, or 148% of their measured size. Differences between metals' self-diffusion were off by 0.50 eV, or 54% of their measured size. Most guests' measurements are of the triple product, which includes segregation, and were compared with the route's top over the guest in the perfect crystal. The median of three of our higher-energy boundaries stood for a polycrystal. Each was taken in its easiest direction, though a real polycrystal needs the harder ones too."], "members": [{"member": "(10-11)[1-210] symmetric tilt boundary", "r²SCAN": -1.56, "PBEsol": -1.62, "RPBE": -1.46}, {"member": "(11-22)[1-100] symmetric tilt boundary", "r²SCAN": -1.74, "PBEsol": -1.81, "RPBE": -1.64}, {"member": "(10-12)[1-210] symmetric tilt boundary", "r²SCAN": -2.21, "PBEsol": -2.36, "RPBE": -2.03}, {"member": "(11-21)[1-100] symmetric tilt boundary", "r²SCAN": -2.32, "PBEsol": -2.43, "RPBE": -2.15}, {"member": "Σ7 (21-30)[0001] symmetric tilt boundary", "r²SCAN": -3.89, "PBEsol": -4.1, "RPBE": -3.57}], "agreement": {"margin": 0.05, "all methods": {"on_each_member's_sign": {"agree": 5, "disagree": 0}, "on_each_pair's_order": {"agree": 10, "disagree": 0}}, "PBEsol against r²SCAN": {"on_each_member's_sign": {"agree": 5, "disagree": 0}, "on_each_pair's_order": {"agree": 10, "disagree": 0}, "mean_difference": -0.12, "mean_absolute_difference_as_percent_of_the_mean_size": 5.1, "mean_absolute_difference_in_changes_between_members_as_percent_of_their_mean_size": 7.3}, "RPBE against r²SCAN": {"on_each_member's_sign": {"agree": 5, "disagree": 0}, "on_each_pair's_order": {"agree": 10, "disagree": 0}, "mean_difference": 0.174, "mean_absolute_difference_as_percent_of_the_mean_size": 7.4, "mean_absolute_difference_in_changes_between_members_as_percent_of_their_mean_size": 9.9}}}]}